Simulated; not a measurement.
{"property": "migration barrier, by several methods", "host": "InGaAs2", "host_structure": "ordered zinc-blende", "defect": "interstitial Hf", "charge": 2, "unpaired_electrons": 0, "definition": "The highest point of the lowest path that was found on which the guest can travel without end in at least one direction, counted from the defect's lowest form (a form is a relaxed local minimum), at a fixed charge and spin. As for diffusion in equilibrium, the path needn't pass through that form, though a guest that starts there has to get out of it first. The guest may take a host atom's site while that atom stays beside it (within 3.3 Å for the lowest form, unless the path has a lower one, and about 4.7 Å on the way, or 0.3 Å more in the larger cell). It leaves out the energy to form the defect, and any trapping at others. That path is r²SCAN's, for travel within the (0 0 1) plane. A rough first look in r²SCAN tried the charges +2, +1 and 0. This one was taken as the lowest of those over part of the gap. It needn't be the stable one at a given Fermi level.", "in_every_method": "The structures are r²SCAN's, in fixed supercells on the host's r²SCAN lattice, and the other methods' values are at those. A method shares the doubts of those that it builds on. There is no zero-point, thermal or spin–orbit term, and the two functionals have no added dispersion term. The values are for supercells with no spin polarisation, and a state with opposite moments on two parts of the defect can be lower. A charged cell has a uniform background, and no correction, which would nearly cancel in a barrier.", "check_against_measurements": "The measured barriers were of guests and vacancies, mostly in silicon, all under 2.1 eV, and none of a halogen. RPA+ and CCSD(T) came no nearer than r²SCAN. The search can miss a lower form or path, which no later method would mend, and a measured barrier can include trapping or be along a harder direction.", "methods": [{"method": "r²SCAN", "program": "dft", "how": "Plane-wave PAW DFT, on the host's r²SCAN lattice, with the supercell fixed and all atoms free. Forms were relaxed from many starts and joined by climbing-image elastic bands, in r²SCAN at 420 eV, in 64 sites with 2×2×2 k-points. The search then went on from its low forms and hops in 144 sites with one mean-value k-point. In all it took 235 relaxations and 130 bands in r²SCAN. r²SCAN's barrier is from single points on the deciding structures, at 520 eV with 2×2×2 k-points. Those runs were made earlier, and aren't among the times below.", "known_error": "It missed 20 measured barriers in covalent semiconductors by 0.11 eV on average (at worst 0.75 too low).", "barrier_eV": 1.11}, {"method": "HSE06", "program": "dft", "how": "r²SCAN's value, plus the change from r²SCAN to HSE06 in self-consistent single points, in 64 sites at 520 eV with 2×2×2 k-points.", "known_error": "It missed 20 measured barriers in covalent semiconductors by 0.14 eV on average (at worst 0.76 too low).", "barrier_eV": 1.14}, {"method": "RPA+ on r²SCAN's orbitals", "program": "dft", "how": "r²SCAN's value, plus the change from r²SCAN to exact exchange with random-phase correlation and a local short-range correction, evaluated once on r²SCAN's orbitals. That is for the whole cell of 64 sites at 500 eV, without the cores' correlation, at the one k-point (½, ½, 0).", "known_error": "It missed 19 measured barriers in covalent semiconductors by 0.11 eV on average (at worst 0.78 too low). Another k-point moved its change by up to 0.24 eV in a test with a small gap, and by 0.03 or less in four others.", "barrier_eV": 1.09, "each_run_with_its_scf": ["37.6 minutes on 32 vCPUs, with 28 GiB", "53.0 minutes on 32 vCPUs, with 28 GiB"]}, {"method": "RPA+ on HSE06's orbitals", "program": "dft", "how": "HSE06's value, plus the change from HSE06 to exact exchange with random-phase correlation and a local short-range correction, evaluated once on HSE06's orbitals. That is for the whole cell of 64 sites at 500 eV, without the cores' correlation, at the one k-point (½, ½, 0).", "known_error": "It missed 20 measured barriers in covalent semiconductors by 0.11 eV on average (at worst 0.77 too low). Other k-points moved its change by up to 0.05 eV in five hops in Si and Ge.", "doubts": ["Some of these results are doubtful; see the notes after them."], "barrier_eV": 1.1, "each_run_with_its_scf": ["69.9 minutes on 60 vCPUs, with 50 GiB", "64.2 minutes on 60 vCPUs, with 50 GiB"], "notes_on_the_results": {"doubts": ["The program warned of gap_may_close, as given below."]}}, {"method": "CCSD(T) embedded in RPA+", "program": "dft", "how": "The value in RPA+ on HSE06's orbitals, plus the change when coupled cluster with singles, doubles and perturbative triples replaces it for a region around the defect, in the same cell and at the same k-point. It keeps about 8 to 11 virtual natural orbitals for each occupied one, with an MP2 correction for more. The rest of the crystal stays in RPA+.", "known_error": "It missed 20 measured barriers in covalent semiconductors by 0.11 eV on average (at worst 0.73 too low). A larger region or more virtual orbitals moved it by up to 0.03 eV in five simple closed-shell hops.", "why_null": "It wasn't run, since a region of whole shells, with all the nearest neighbours of the atoms that change, would have over about 48 occupied orbitals, the limit that was set for these machines' memory.", "barrier_eV": null}], "warnings_in_those_runs": {"gap_may_close": "In an SCF for embedding: The band gap may be spurious or overestimated because this calculation uses exact exchange with too few k-points."}, "structures": {"about": "r²SCAN's places in the smaller cell, in Å, of the atoms near the change, at the minimum and then at the saddle, where like atoms are paired by nearness. The saddle needn't lie beside the minimum, so the arrows needn't show a single hop, and an atom's periodic image may be nearer to the guest than the place that is shown.", "unit_cell_ang": [[4.153, 0.0, 0.0], [0.0, 4.153, 0.0], [0.0, 0.0, 5.924]], "supercell_ang": [[0.0, 0.0, 11.847], [8.305, 8.305, 5.924], [-8.305, 8.305, -5.924]], "atoms": ["Hf 0.00 0.00 0.00 → -1.51 -0.67 -0.61", "Ga -1.86 -1.86 0.01 → -0.09 -2.22 1.07", "As -1.83 -3.92 1.36 → -1.84 -3.98 1.36", "As -3.91 -1.83 -1.35 → -3.80 -1.77 -1.31", "As -1.84 0.71 1.67 → -1.86 0.60 1.59", "As 0.71 -1.84 -1.67 → 0.60 -1.83 -1.63", "As 2.30 0.23 1.35 → 2.37 0.29 1.36", "As 0.23 2.30 -1.35 → 0.21 2.25 -1.31", "As 2.36 -3.87 1.36 → 2.21 -3.76 1.35", "In 0.25 -3.85 2.92 → 0.15 -4.08 3.17", "Ga 2.59 -1.91 -0.09 → 2.59 -1.70 -0.11", "Ga -1.91 2.59 0.09 → -1.88 2.54 0.06", "In 0.29 0.40 3.22 → 0.33 0.37 3.02", "In 0.40 0.30 -3.22 → 0.38 0.35 -3.16"]}, "run_times": ["r²SCAN single point, in the DFT code, 2 runs (65 atoms): 34 to 38 s each on 16 vCPUs (AMD EPYC).", "HSE06 single point, in the DFT code, 2 runs (65 atoms): 229 to 239 s each on 16 vCPUs (AMD EPYC).", "RPA+ single point on r²SCAN's orbitals, in the DFT code, 2 runs (65 atoms): 2,260 to 3,177 s each on 32 vCPUs (AMD EPYC, Intel Xeon).", "RPA+ single point on HSE06's orbitals, in the DFT code, with no result, 2 runs (65 atoms): 1,110 to 1,227 s each on 32 vCPUs (AMD EPYC).", "RPA+ single point on HSE06's orbitals, in the DFT code, 2 runs (65 atoms): 3,852 to 4,193 s each on 60 vCPUs (Intel Xeon)."]}